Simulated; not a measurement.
{"material": "amorphous Si₄₃La₃₇Ta₂₀ oxynitride with 39% N", "family": "silicate, aluminate and oxynitride glasses", "design": {"Al": 0, "Mg": 0, "Sr": 0, "La": 37, "Y": 0, "Sc": 0, "Ta": 20, "Ti": 0, "nitrogen": 39}, "nominal_atomic_percent": {"Si": 16.52, "La": 14.22, "Ta": 7.68, "O": 37.56, "N": 24.01}, "method": "One small cell of this glass, which a learned potential quenched from the melt. r²SCAN in the DFT code relaxed the atoms without spin, in a cell whose volume the potential had set, and HSE06 was run on the result. A gap lies between a cell's highest filled and lowest empty levels at Γ, so tail and defect states count. The formation energy is from the elements' crystals and O₂ and N₂ molecules, with no correction. The quench is many orders of magnitude faster than any real melt's, and the glass has no hydrogen or pores, so a deposited film may be denser or lighter. This composition may crystallise, unmix or lose nitrogen when it is really melted.", "check_against_measurements": "None of these values has been checked against measurements.", "atoms_in_the_cell": {"La": 11, "N": 19, "O": 29, "Si": 13, "Ta": 6}, "shows_crystalline_order": false, "formation_energy_ev_per_atom": -2.459, "r2scan_gap_ev": 3.065, "hse06_gap_ev": 3.935, "relaxation": {"converged": true, "steps": 8, "energy_change_ev": -0.308, "largest_force_left_ev_per_angstrom": 0.048}, "structure_from_the_learned_potential": {"cubic_cell_side_angstrom": 10.38, "positions_angstrom": {"La": [[6.411, 3.852, 3.871], [4.008, 9.093, 6.521], [8.201, 8.159, 5.893], [1.186, 6.43, 7.007], [6.386, 9.896, 9.177], [4.148, 2.02, 1.254], [2.285, 5.512, 2.976], [7.985, 10.092, 2.181], [3.013, 2.375, 5.053], [6.149, 5.507, 0.148], [1.003, 8.586, 0.596]], "N": [[8.839, 4.733, 0.899], [0.005, 6.391, 2.035], [0.209, 9.917, 2.757], [8.201, 1.015, 4.71], [5.959, 7.133, 6.086], [7.487, 7.269, 8.434], [6.175, 9.969, 6.697], [2.46, 2.711, 9.496], [5.443, 7.817, 1.436], [9.5, 1.79, 1.598], [1.755, 1.705, 1.705], [9.604, 2.844, 9.425], [9.596, 3.168, 6.179], [0.681, 0.276, 9.546], [6.77, 3.306, 6.536], [4.118, 2.869, 7.252], [8.794, 4.617, 3.836], [10.188, 6.724, 9.541], [2.7, 8.099, 2.638]], "O": [[1.949, 8.566, 7.696], [7.1, 1.095, 0.531], [2.559, 0.785, 7.466], [3.172, 8.868, 0.183], [4.929, 7.946, 8.441], [1.035, 4.814, 4.918], [6.543, 3.491, 1.592], [9.365, 5.919, 6.181], [4.539, 1.028, 9.314], [5.532, 5.317, 8.047], [1.269, 4.651, 0.391], [9.64, 8.726, 7.883], [3.927, 4.637, 0.339], [0.553, 8.103, 5.107], [3.276, 6.939, 5.412], [10.36, 0.574, 6.312], [7.073, 8.436, 3.691], [8.593, 8.831, 0.021], [4.521, 10.278, 2.007], [5.249, 6.284, 3.662], [0.421, 1.913, 4.116], [2.618, 10.293, 4.796], [7.895, 1.21, 7.78], [5.346, 1.764, 4.689], [7.177, 3.627, 9.302], [3.652, 3.625, 3.23], [2.492, 5.332, 8.482], [4.744, 4.733, 5.608], [7.402, 6.262, 2.335]], "Si": [[6.249, 7.348, 2.809], [3.472, 1.846, 8.392], [9.663, 1.677, 5.309], [10.263, 5.617, 0.444], [8.917, 7.803, 9.138], [5.303, 3.996, 7.029], [4.768, 6.343, 5.248], [2.616, 4.411, 9.768], [9.769, 4.633, 5.218], [4.006, 8.776, 1.577], [8.926, 5.535, 2.446], [5.99, 6.925, 7.763], [0.408, 1.249, 2.595]], "Ta": [[1.552, 9.054, 3.871], [8.381, 2.985, 7.865], [8.179, 2.806, 0.577], [6.71, 1.245, 5.939], [0.838, 10.069, 7.772], [0.765, 1.992, 10.356]]}}, "structure_relaxed_by_dft": {"cubic_cell_side_angstrom": 10.38, "positions_angstrom": {"La": [[6.397, 3.871, 3.864], [4.045, 9.145, 6.526], [8.228, 8.117, 5.88], [1.197, 6.461, 7.045], [6.345, 9.823, 9.231], [4.183, 1.999, 1.268], [2.227, 5.54, 2.99], [8.076, 10.087, 2.14], [2.973, 2.385, 5.059], [6.142, 5.458, 0.158], [1.074, 8.594, 0.602]], "N": [[8.844, 4.695, 0.926], [10.374, 6.384, 2.033], [0.204, 9.915, 2.763], [8.187, 1.047, 4.692], [5.984, 7.137, 6.094], [7.476, 7.298, 8.466], [6.205, 10.017, 6.717], [2.441, 2.713, 9.498], [5.44, 7.828, 1.451], [9.496, 1.81, 1.617], [1.762, 1.647, 1.656], [9.582, 2.819, 9.428], [9.61, 3.146, 6.178], [0.685, 0.266, 9.523], [6.771, 3.331, 6.541], [4.103, 2.889, 7.25], [8.756, 4.691, 3.904], [10.192, 6.7, 9.537], [2.667, 8.109, 2.64]], "O": [[1.959, 8.619, 7.69], [7.112, 1.073, 0.498], [2.513, 0.833, 7.441], [3.223, 8.901, 0.211], [4.919, 7.947, 8.434], [1.035, 4.816, 4.941], [6.488, 3.458, 1.58], [9.383, 5.855, 6.3], [4.523, 1.014, 9.269], [5.503, 5.339, 8.061], [1.275, 4.683, 0.41], [9.647, 8.733, 7.898], [3.913, 4.628, 0.35], [0.507, 7.998, 5.077], [3.302, 6.983, 5.414], [0.003, 0.502, 6.201], [7.137, 8.398, 3.683], [8.608, 8.832, 0.02], [4.515, 10.287, 2.086], [5.259, 6.307, 3.675], [0.425, 1.94, 4.09], [2.605, 10.26, 4.802], [8.012, 1.239, 7.688], [5.324, 1.781, 4.687], [7.148, 3.61, 9.279], [3.593, 3.6, 3.238], [2.488, 5.307, 8.477], [4.728, 4.755, 5.612], [7.383, 6.238, 2.282]], "Si": [[6.276, 7.345, 2.801], [3.456, 1.851, 8.375], [9.669, 1.669, 5.281], [10.238, 5.609, 0.45], [8.938, 7.794, 9.148], [5.294, 4.022, 7.037], [4.78, 6.363, 5.255], [2.608, 4.425, 9.78], [9.775, 4.637, 5.256], [4.014, 8.796, 1.623], [8.923, 5.527, 2.46], [5.992, 6.93, 7.769], [0.422, 1.245, 2.578]], "Ta": [[1.516, 9.037, 3.913], [8.375, 3.011, 7.829], [8.183, 2.777, 0.515], [6.703, 1.279, 5.921], [0.819, 10.08, 7.732], [0.782, 1.977, 10.334]]}}, "run_times": ["a learned potential's quench at 7 K/ps in LAMMPS, 4 melts to a run, 4 runs (400 to 401 atoms): 3,192 to 3,405 s each on 4 vCPUs (AMD EPYC).", "a learned potential's quench of 6 small cells in LAMMPS (78 atoms): 214 s on 4 vCPUs (AMD EPYC).", "r²SCAN relaxation, 6 runs (78 to 81 atoms): 41 to 105 s each on 16 vCPUs (AMD EPYC).", "r²SCAN single point, 6 runs (78 to 81 atoms): 7 to 11 s each on 16 vCPUs (AMD EPYC, Intel Xeon).", "HSE06 single point, 6 runs (78 to 81 atoms): 17 to 25 s each on 16 vCPUs (AMD EPYC, Intel Xeon)."]}